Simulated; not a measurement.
{"material": "amorphous Si₄₂Y₄₀La₁₈ oxynitride with 22% N", "family": "silicate, aluminate and oxynitride glasses", "design": {"Al": 0, "Mg": 0, "Sr": 0, "La": 18, "Y": 40, "Sc": 0, "Ta": 0, "Ti": 0, "nitrogen": 22}, "nominal_atomic_percent": {"Si": 16.53, "Y": 15.74, "La": 7.08, "O": 47.3, "N": 13.34}, "method": "One small cell of this glass, which a learned potential quenched from the melt. r²SCAN in the DFT code relaxed the atoms without spin, in a cell whose volume the potential had set, and HSE06 was run on the result. A gap lies between a cell's highest filled and lowest empty levels at Γ, so tail and defect states count. The formation energy is from the elements' crystals and O₂ and N₂ molecules, with no correction. The quench is many orders of magnitude faster than any real melt's, and the glass has no hydrogen or pores, so a deposited film may be denser or lighter. This composition may crystallise, unmix or lose nitrogen when it is really melted.", "check_against_measurements": "None of these values has been checked against measurements.", "atoms_in_the_cell": {"La": 6, "N": 11, "O": 38, "Si": 13, "Y": 13}, "shows_crystalline_order": false, "formation_energy_ev_per_atom": -2.999, "r2scan_gap_ev": 3.701, "hse06_gap_ev": 4.605, "relaxation": {"converged": true, "steps": 7, "energy_change_ev": -0.136, "largest_force_left_ev_per_angstrom": 0.049}, "structure_from_the_learned_potential": {"cubic_cell_side_angstrom": 10.394, "positions_angstrom": {"La": [[1.786, 8.024, 0.741], [5.308, 0.4, 7.405], [6.886, 9.965, 3.96], [7.913, 5.682, 0.096], [7.057, 3.854, 6.969], [9.307, 2.668, 2.667]], "N": [[6.447, 5.842, 5.438], [8.58, 8.241, 4.295], [9.821, 1.145, 8.834], [4.344, 8.35, 6.489], [2.997, 9.883, 8.431], [1.44, 3.477, 4.49], [5.126, 3.915, 3.798], [6.606, 6.063, 2.373], [0.646, 3.355, 0.854], [3.664, 1.873, 5.183], [4.139, 6.282, 3.35]], "O": [[10.179, 8.525, 1.599], [1.744, 8.086, 6.894], [5.141, 8.695, 3.104], [3.139, 7.109, 8.883], [0.26, 8.663, 9.229], [8.683, 0.631, 3.211], [5.829, 8.951, 8.931], [4.789, 4.284, 1.112], [9.54, 5.247, 1.978], [5.283, 1.315, 3.049], [1.514, 1.939, 6.749], [2.091, 8.666, 3.225], [8.8, 7.327, 6.979], [6.51, 9.932, 1.005], [0.716, 6.129, 4.73], [3.223, 9.973, 0.835], [8.659, 3.621, 8.938], [1.444, 0.683, 4.287], [7.075, 1.702, 8.299], [9.958, 9.649, 5.998], [0.459, 0.775, 1.574], [8.126, 1.621, 0.366], [6.334, 1.895, 5.401], [0.6, 4.681, 6.914], [10.393, 5.664, 9.911], [7.764, 7.974, 10.361], [4.98, 3.72, 7.78], [2.512, 4.239, 8.856], [1.829, 5.718, 1.461], [2.779, 2.103, 2.004], [9.219, 4.208, 4.89], [7.117, 3.464, 1.927], [5.153, 7.543, 0.765], [6.391, 5.804, 8.735], [4.644, 1.214, 9.657], [2.032, 1.503, 9.902], [7.257, 9.341, 6.358], [3.669, 5.442, 5.694]], "Si": [[5.105, 2.286, 4.404], [4.988, 5.483, 4.69], [0.399, 4.615, 5.258], [3.272, 0.383, 9.809], [1.48, 1.904, 1.026], [0.437, 5.02, 0.978], [6.256, 8.634, 0.061], [8.713, 8.617, 5.94], [5.92, 4.483, 2.321], [3.203, 8.327, 7.737], [5.259, 7.199, 2.44], [8.417, 1.969, 9.172], [1.936, 1.951, 5.123]], "Y": [[3.303, 0.077, 3.004], [6.004, 1.658, 0.888], [3.096, 3.738, 6.857], [4.318, 5.214, 9.459], [9.244, 9.83, 0.195], [0.315, 6.808, 7.964], [2.678, 7.383, 4.903], [0.576, 3.224, 8.781], [2.89, 4.256, 2.74], [6.29, 7.425, 7.18], [0.798, 10.298, 7.669], [8.371, 6.125, 3.94], [10.362, 9.553, 3.525]]}}, "structure_relaxed_by_dft": {"cubic_cell_side_angstrom": 10.394, "positions_angstrom": {"La": [[1.8, 8.026, 0.773], [5.332, 0.389, 7.431], [6.872, 9.981, 4.022], [7.923, 5.677, 0.082], [7.043, 3.88, 6.972], [9.306, 2.635, 2.644]], "N": [[6.448, 5.822, 5.444], [8.543, 8.248, 4.339], [9.788, 1.156, 8.809], [4.363, 8.371, 6.471], [3.027, 9.884, 8.429], [1.411, 3.478, 4.524], [5.132, 3.92, 3.774], [6.609, 6.06, 2.355], [0.601, 3.339, 0.826], [3.636, 1.864, 5.087], [4.14, 6.296, 3.325]], "O": [[10.18, 8.503, 1.622], [1.777, 8.054, 6.923], [5.196, 8.686, 3.125], [3.211, 7.109, 8.873], [0.299, 8.692, 9.274], [8.687, 0.573, 3.175], [5.799, 8.932, 8.935], [4.817, 4.263, 1.076], [9.544, 5.225, 1.977], [5.309, 1.323, 3.015], [1.546, 1.936, 6.757], [2.117, 8.686, 3.226], [8.807, 7.316, 7.003], [6.568, 9.937, 0.957], [0.743, 6.131, 4.712], [3.237, 10.003, 0.847], [8.65, 3.633, 8.957], [1.396, 0.672, 4.303], [7.013, 1.731, 8.432], [10.001, 9.59, 6.038], [0.479, 0.773, 1.578], [8.179, 1.648, 0.411], [6.306, 1.895, 5.401], [0.567, 4.696, 6.91], [0.015, 5.68, 9.92], [7.759, 7.961, 10.329], [4.947, 3.713, 7.715], [2.494, 4.226, 8.818], [1.822, 5.689, 1.488], [2.75, 2.14, 2.0], [9.194, 4.261, 4.895], [7.126, 3.47, 1.91], [5.165, 7.568, 0.776], [6.398, 5.752, 8.708], [4.614, 1.264, 9.652], [2.006, 1.484, 9.887], [7.285, 9.36, 6.42], [3.661, 5.419, 5.622]], "Si": [[5.104, 2.285, 4.367], [5.002, 5.482, 4.658], [0.368, 4.638, 5.258], [3.269, 0.391, 9.81], [1.474, 1.91, 1.005], [0.434, 5.007, 0.978], [6.261, 8.63, 0.047], [8.716, 8.618, 5.982], [5.92, 4.483, 2.292], [3.239, 8.326, 7.738], [5.272, 7.214, 2.43], [8.412, 1.989, 9.206], [1.907, 1.943, 5.123]], "Y": [[3.28, 0.13, 3.029], [6.032, 1.651, 0.85], [3.054, 3.746, 6.813], [4.307, 5.172, 9.425], [9.222, 9.825, 0.235], [0.332, 6.831, 7.976], [2.695, 7.391, 4.898], [0.55, 3.224, 8.743], [2.865, 4.262, 2.825], [6.28, 7.417, 7.178], [0.808, 10.294, 7.699], [8.348, 6.131, 3.93], [10.347, 9.508, 3.555]]}}, "run_times": ["a learned potential's quench at 7 K/ps in LAMMPS, 4 melts to a run, 4 runs (399 to 401 atoms): 3,152 to 3,879 s each on 4 vCPUs (AMD EPYC).", "a learned potential's quench of 6 small cells in LAMMPS (81 atoms): 226 s on 4 vCPUs (AMD EPYC).", "r²SCAN relaxation, 6 runs (79 to 84 atoms): 33 to 78 s each on 16 vCPUs (AMD EPYC, Intel Xeon).", "r²SCAN single point, 6 runs (79 to 84 atoms): 5 to 15 s each on 16 vCPUs (AMD EPYC, Intel Xeon).", "HSE06 single point, 6 runs (79 to 84 atoms): 13 to 27 s each on 16 vCPUs (AMD EPYC, Intel Xeon)."]}